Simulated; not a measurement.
{"material": "amorphous Si₆₈Al₂₁Ta₁₁ oxide", "family": "silicate, aluminate and oxynitride glasses", "design": {"Al": 21, "Mg": 0, "Sr": 0, "La": 0, "Y": 0, "Sc": 0, "Ta": 11, "Ti": 0, "nitrogen": 0}, "nominal_atomic_percent": {"Si": 23.05, "Al": 7.12, "Ta": 3.73, "O": 66.1}, "method": "One small cell of this glass, which a learned potential quenched from the melt. r²SCAN in the DFT code relaxed the atoms without spin, in a cell whose volume the potential had set, and HSE06 was run on the result. A gap lies between a cell's highest filled and lowest empty levels at Γ, so tail and defect states count. The formation energy is from the elements' crystals and O₂ and N₂ molecules, with no correction. The quench is many orders of magnitude faster than any real melt's, and the glass has no hydrogen or pores, so a deposited film may be denser or lighter. This composition may crystallise or unmix when it is really melted.", "check_against_measurements": "None of these values has been checked against measurements.", "atoms_in_the_cell": {"Al": 7, "O": 54, "Si": 18, "Ta": 3}, "shows_crystalline_order": false, "formation_energy_ev_per_atom": -2.919, "r2scan_gap_ev": 3.554, "hse06_gap_ev": 4.767, "relaxation": {"converged": true, "steps": 7, "energy_change_ev": -0.173, "largest_force_left_ev_per_angstrom": 0.01}, "structure_from_the_learned_potential": {"cubic_cell_side_angstrom": 10.726, "positions_angstrom": {"Al": [[9.96, 9.062, 4.543], [6.374, 1.825, 9.186], [3.283, 5.262, 10.614], [3.063, 0.948, 6.742], [9.651, 5.777, 4.297], [6.717, 6.503, 4.843], [9.701, 7.065, 6.698]], "O": [[7.189, 2.126, 0.134], [5.897, 10.262, 3.897], [5.499, 8.888, 9.183], [3.074, 10.099, 2.809], [10.084, 4.711, 10.636], [8.507, 9.923, 4.248], [1.256, 8.462, 2.015], [7.583, 0.923, 2.42], [3.036, 2.561, 7.394], [1.229, 3.145, 2.192], [7.789, 6.962, 0.696], [6.546, 7.168, 3.228], [4.376, 10.723, 7.402], [6.765, 3.447, 2.276], [0.844, 0.498, 1.997], [10.046, 10.627, 8.16], [10.223, 8.785, 6.36], [9.72, 2.275, 1.328], [7.304, 9.213, 1.895], [7.966, 2.75, 4.506], [1.617, 10.643, 6.846], [9.34, 6.737, 8.409], [4.101, 5.144, 7.285], [3.417, 7.138, 9.94], [9.838, 7.657, 3.384], [8.551, 5.053, 3.137], [1.959, 4.638, 4.148], [7.621, 1.124, 8.197], [3.498, 7.78, 7.532], [5.06, 1.511, 2.025], [5.965, 6.347, 9.195], [0.256, 6.426, 5.526], [10.334, 7.282, 0.555], [8.448, 6.677, 5.49], [9.661, 2.344, 9.079], [5.181, 0.739, 9.769], [4.936, 4.743, 0.094], [2.562, 4.43, 9.295], [2.897, 6.581, 5.428], [3.134, 9.67, 9.463], [10.383, 1.875, 3.928], [1.095, 8.498, 8.402], [6.365, 4.812, 4.598], [9.546, 1.865, 6.44], [1.619, 4.677, 6.835], [5.381, 7.666, 0.836], [7.69, 4.675, 10.17], [5.511, 7.041, 5.972], [0.75, 9.787, 4.182], [2.597, 5.249, 1.459], [0.372, 5.785, 2.611], [5.999, 3.473, 8.74], [3.598, 1.146, 5.007], [10.037, 4.206, 5.152]], "Si": [[4.59, 10.256, 8.914], [1.616, 4.674, 2.565], [1.655, 5.536, 5.476], [9.181, 1.262, 7.891], [6.061, 4.759, 9.688], [5.135, 7.53, 9.973], [4.092, 6.613, 6.542], [0.187, 1.927, 2.416], [1.442, 9.904, 2.757], [0.456, 9.719, 7.423], [6.611, 1.967, 1.7], [0.091, 7.339, 2.098], [7.397, 4.045, 3.664], [9.508, 2.706, 5.044], [7.391, 10.213, 3.161], [2.669, 8.264, 8.807], [2.874, 4.11, 7.744], [6.755, 7.687, 1.747]], "Ta": [[9.011, 3.163, 10.591], [9.098, 6.303, 10.231], [4.364, 0.497, 3.493]]}}, "structure_relaxed_by_dft": {"cubic_cell_side_angstrom": 10.726, "positions_angstrom": {"Al": [[9.955, 9.078, 4.542], [6.338, 1.816, 9.155], [3.283, 5.232, 10.625], [3.098, 0.952, 6.737], [9.671, 5.755, 4.303], [6.706, 6.508, 4.852], [9.703, 7.054, 6.703]], "O": [[7.152, 2.144, 0.128], [5.891, 10.229, 3.881], [5.493, 8.887, 9.192], [3.069, 10.078, 2.788], [10.061, 4.671, 10.638], [8.508, 9.953, 4.229], [1.223, 8.499, 1.964], [7.53, 0.935, 2.419], [3.083, 2.554, 7.42], [1.19, 3.176, 2.19], [7.792, 6.992, 0.677], [6.59, 7.194, 3.234], [4.409, 0.007, 7.406], [6.796, 3.483, 2.245], [0.88, 0.527, 1.994], [10.042, 10.629, 8.153], [10.233, 8.787, 6.36], [9.721, 2.237, 1.325], [7.32, 9.226, 1.865], [7.969, 2.753, 4.468], [1.632, 10.653, 6.863], [9.351, 6.729, 8.428], [4.1, 5.16, 7.319], [3.44, 7.13, 9.933], [9.833, 7.697, 3.364], [8.579, 5.057, 3.128], [1.967, 4.623, 4.157], [7.582, 1.077, 8.18], [3.508, 7.794, 7.527], [5.028, 1.577, 2.096], [5.988, 6.347, 9.201], [0.267, 6.414, 5.52], [10.35, 7.206, 0.559], [8.465, 6.671, 5.483], [9.585, 2.334, 9.091], [5.165, 0.733, 9.786], [4.939, 4.732, 0.092], [2.548, 4.422, 9.306], [2.915, 6.552, 5.439], [3.122, 9.684, 9.443], [10.371, 1.848, 3.929], [1.101, 8.492, 8.407], [6.383, 4.821, 4.587], [9.523, 1.858, 6.441], [1.63, 4.656, 6.843], [5.393, 7.667, 0.843], [7.697, 4.692, 10.168], [5.517, 7.061, 5.984], [0.745, 9.804, 4.167], [2.583, 5.263, 1.466], [0.389, 5.814, 2.665], [6.015, 3.474, 8.73], [3.61, 1.149, 4.988], [10.034, 4.184, 5.143]], "Si": [[4.588, 10.249, 8.918], [1.617, 4.69, 2.583], [1.672, 5.518, 5.49], [9.139, 1.236, 7.877], [6.059, 4.761, 9.68], [5.15, 7.525, 9.977], [4.106, 6.612, 6.55], [0.19, 1.934, 2.427], [1.436, 9.912, 2.748], [0.476, 9.722, 7.433], [6.572, 2.004, 1.703], [0.096, 7.346, 2.111], [7.414, 4.066, 3.649], [9.488, 2.692, 5.035], [7.39, 10.217, 3.14], [2.682, 8.265, 8.806], [2.884, 4.108, 7.756], [6.761, 7.702, 1.751]], "Ta": [[8.97, 3.127, 10.615], [9.077, 6.276, 10.241], [4.363, 0.466, 3.492]]}}, "run_times": ["a learned potential's quench at 7 K/ps in LAMMPS, 4 melts to a run, 4 runs (399 to 401 atoms): 3,723 to 4,198 s each on 4 vCPUs (AMD EPYC).", "a learned potential's quench of 6 small cells in LAMMPS (77 atoms): 210 s on 4 vCPUs (AMD EPYC).", "r²SCAN relaxation, 6 runs (77 to 82 atoms): 37 to 86 s each on 16 vCPUs (Intel Xeon).", "r²SCAN single point, 6 runs (77 to 82 atoms): 9 to 14 s each on 16 vCPUs (Intel Xeon).", "HSE06 single point, 6 runs (77 to 82 atoms): 19 to 42 s each on 16 vCPUs (AMD EPYC, Intel Xeon)."]}